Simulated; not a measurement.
{"material": "Cmcm Ta₃N₅(001) on P6₃/mmc MgMoN₂(0001)", "family": "junctions of semiconductors and insulators", "design": {"substrate": "MgMoN2", "film": "Ta3N5", "fit": 1}, "method": "One abrupt interface between two stoichiometric slabs in vacuum, at 0 K, with the film strained to the substrate. Indices are on the axes of each space group's standard setting. Each crystal was relaxed beforehand in r²SCAN+rVV10 in VASP. The learned potential PET-MAD ranked its faces and endings, and with D3 chose the arrangement, and but for magnetic metals and some other magnets set the film's thinning and inner displacements and each slab's far face, which DFT holds as they are. r²SCAN+rVV10 in our DFT code (PAW, 480 eV, dipole correction) relaxed up to 6 Å on each side of the interface, and the same atoms of each slab alone, for up to three pairs of endings. The values are those of the pair with the highest work of separation less the cost of its two cuts, which is the potential's less what the bare slabs gain in DFT. Band edges are those of the unstrained bulk crystals in HSE06, plus any spin–orbit shift from r²SCAN in VASP, lined up by the atoms' potentials in each slab's middle, and followed to the interface along any field there.", "check_against_measurements": {"summary": "The valence offsets were compared with published measurements on 103 pairs, whatever face was measured, and the conduction offsets on 40, many of them derived from measured gaps. They were 0.91 and 0.93 eV off (root mean square). Half of the valence offsets were within 0.38 eV, but 19 missed by over 1 eV, and the worst by 3.9 eV. Sorted afterwards, those with a face that is said to be made neutral by a partly filled plane, or with a warning of a field, did no better than predicting no change, and those with a gap of over 6 eV were about 1.2 eV off. The work and the dipole are unchecked. About a fifth of the library was added after this comparison: most of its magnets, ordered alloys and semimetals, every crystal of over 24 atoms, and those with Pr, Nd or a noble gas.", "properties": {"valence offset": {"bar": "missed, with a mean error in a change of 0.92 eV, against a bar of 0.35 and 1.76 for predicting no change", "least_change_taken_as_resolved": "0.95 eV"}, "conduction offset": {"bar": "missed, with a mean error in a change of 0.70 eV, against a bar of 0.35 and 1.42 for predicting no change", "least_change_taken_as_resolved": "0.95 eV"}}}, "known_limit": "Our DFT code often warns that a k-mesh, which is shifted off Γ, lacks the crystal's symmetry. For 107 bulk crystals with that warning, the HSE06 gaps were within 0.1 eV of VASP's. Its effect on the slabs is untested.", "warnings": ["Nothing tests how far the two crystals would react in time, or whether this interface could be grown. Other faces, endings or oxygen contents can give very different values."], "caution": "Some of these results are doubtful; see the notes after them.", "substrate": {"formula": "MgMoN2", "space_group": "P6_3/mmc", "lattice_lengths_A": [2.906, 2.906, 10.504], "face": "(0001)", "cells_in_the_ending": 2, "outer_planes_before_relaxing": "Mg, N₂ at 1.3 Å, Mo₂ at 2.6 Å", "on_the_relaxed_bare_face": "each element's outermost atom lies at a depth of 0.0 Å for Mg, 1.1 Å for N and 2.4 Å for Mo", "hse06_gap_eV": 1.28, "r2scan_rvv10_gap_without_spin_orbit_coupling_eV": 0.87, "spin_orbit_coupling_included": true, "bare_ionisation_energy_eV": 3.26, "bare_electron_affinity_eV": 1.99}, "film": {"formula": "Ta3N5", "space_group": "Cmcm", "lattice_lengths_A": [3.874, 10.24, 10.272], "face": "(001)", "cells_in_the_ending": 1, "outer_planes_before_relaxing": "TaN, N at 0.6 Å, TaN at 2.0 Å", "on_the_relaxed_bare_face": "each element's outermost atom lies at a depth of 0.0 Å for N and 0.2 Å for Ta", "note": "The lattice lengths are the unstrained crystal's, and the bare levels the strained film's.", "hse06_gap_eV": 2.24, "r2scan_rvv10_gap_without_spin_orbit_coupling_eV": 1.58, "spin_orbit_coupling_included": true, "bare_ionisation_energy_eV": 5.33, "bare_electron_affinity_eV": 3.1}, "fit": "3 cells of Ta₃N₅(001) on 8 of MgMoN₂(0001), with [3-10] along [1-540], in 58.5 Å² and 280 atoms; the film is strained by +0.0% and −1.7% in the plane and +0.7% along its normal", "values": {"valence_offset_eV": -1.77, "conduction_offset_eV": -0.82, "work_of_separation_J_per_m2": 3.08, "shortest_distance_across_A": 1.97, "interface_dipole_eV": 0.3, "alignment": "staggered (type II), with the lower conduction edge in Ta₃N₅ and the higher valence edge in MgMoN₂"}, "standard_errors": {"valence_offset_eV": 0.2, "conduction_offset_eV": 0.2, "interface_dipole_eV": 0.2}, "definitions": {"valence_offset_eV": "The film's valence edge less the substrate's.", "conduction_offset_eV": "The film's conduction edge less the substrate's.", "work_of_separation_J_per_m2": "The energy to part the interface into two relaxed slabs, with the film still strained.", "shortest_distance_across_A": "The shortest distance between an atom of the substrate and one of the film.", "interface_dipole_eV": "How far joining raises the film's levels against the substrate's, from where a common vacuum level puts them.", "standard_errors": "Rough allowances for tied endings, a field in a slab, charge in r²SCAN's bands or a semimetal's gap on the k-mesh. They aren't statistical, and leave out the method's own error."}, "search": ["the learned potential PET-MAD, with D3's dispersion, relaxed 32 placings, and has a work of separation of 3.27 J/m² for this one", "MgMoN₂(0001) is made neutral by a partly filled outer plane, and ends, before relaxing and in 2 cells of its face, in Mg, N₂ at 1.3 Å, Mo₂ at 2.6 Å", "Ta₃N₅ ends, before relaxing and in one cell of its face, in TaN, N at 0.6 Å, TaN at 2.0 Å"], "other_endings": [], "bonding": "shortest distance across 1.97 Å (N–Mg, the film's atom first); contacts within 1.17 times their covalent radii and 0.7 Å of both atoms' shortest: N–Mg 13.7 per nm² at 1.97–2.33 Å, Ta–N 8.5 per nm² at 2.12–2.60 Å", "structure": {"cell_A": [[5.813, 5.034, 0.0], [-5.813, 5.034, 0.0], [0.0, 0.0, 64.8]], "symbols": "Mg N N Mo Mo N N Mg Mg N N Mo Mo N N Mg Mg N N Mo Mo N N Mg Mg N N Mo Mo N N Mg Mg N N Mo Mo N N Mg Mg N N Mo Mo N N Mg Mg N N Mo Mo N N Mg Mg N N Mo Mo N N Mg Mg N N Mo Mo N N Mg Mg N N Mo Mo N N Mg Mg N N Mo Mo N N Mg Mg N N Mo Mo N N Mg Mg N N Mo Mo N N Mg Mg N N Mo Mo N N Mg Mg N N Mo Mo N N Mg Mg N N Mo Mo N N Mg Mg N N Mo Mo N N Mg Mg N N Mo Mo N N Mg Mg N N Mo Mo N N Mg Mg N N Mo Mo N N Mg Ta N N Ta N N N Ta Ta N N Ta N N N Ta Ta N N Ta N N N Ta Ta N N Ta N N N Ta Ta N N Ta N N N Ta Ta N N Ta N N N Ta Ta N N Ta N N N Ta Ta N N Ta N N N Ta Ta N N Ta N N N Ta Ta N N Ta N N N Ta Ta N N Ta N N N Ta Ta N N Ta N N N Ta Ta N N Ta N N N Ta Ta N N Ta N N N Ta Ta N N Ta N N N Ta", "substrate_atoms": 160, "positions_from_the_learned_potential_A": [[-2.9, 5.07, 6.69], [4.36, 4.21, 7.87], [-2.9, 6.7, 7.93], [-1.45, 5.89, 9.18], [2.91, 3.34, 9.11], [4.36, 4.18, 10.41], [-2.91, 6.73, 10.46], [-2.9, 5.03, 11.75], [-1.45, 7.56, 11.75], [-1.45, 5.87, 13.09], [2.91, 3.36, 13.09], [4.36, 4.19, 14.39], [-2.91, 6.71, 14.39], [-1.45, 5.87, 15.68], [2.91, 3.36, 15.68], [-2.91, 5.03, 17.01], [-1.45, 7.55, 17.01], [4.36, 4.19, 18.35], [-2.91, 6.71, 18.35], [-1.45, 5.87, 19.64], [2.91, 3.36, 19.64], [4.36, 4.19, 20.93], [-2.91, 6.71, 20.93], [-2.91, 5.03, 22.26], [-1.45, 7.55, 22.26], [-1.45, 5.87, 23.6], [2.91, 3.36, 23.6], [4.36, 4.19, 24.89], [-2.91, 6.71, 24.89], [-1.45, 5.87, 26.18], [2.91, 3.36, 26.18], [-2.91, 5.05, 27.5], [-1.45, 7.55, 27.53], [4.36, 4.18, 28.89], [-2.91, 6.72, 28.87], [-1.45, 5.85, 30.12], [2.88, 3.36, 30.18], [4.36, 4.22, 31.51], [-2.99, 6.64, 31.46], [-1.45, 7.3, 32.52], [0.0, 0.04, 6.69], [1.46, 4.21, 7.87], [0.0, 1.66, 7.93], [-4.36, 5.89, 9.18], [0.0, 3.34, 9.11], [1.45, 4.18, 10.41], [0.0, 1.69, 10.46], [0.0, 10.06, 11.75], [1.45, 2.52, 11.75], [-4.36, 5.87, 13.09], [0.0, 3.36, 13.09], [1.45, 4.19, 14.39], [0.0, 1.68, 14.39], [-4.36, 5.87, 15.68], [0.0, 3.36, 15.68], [0.0, 0.0, 17.01], [1.45, 2.52, 17.01], [1.45, 4.19, 18.35], [0.0, 1.68, 18.35], [-4.36, 5.87, 19.64], [0.0, 3.36, 19.64], [1.45, 4.19, 20.93], [0.0, 1.68, 20.93], [0.0, 0.0, 22.26], [1.45, 2.52, 22.26], [-4.36, 5.87, 23.6], [0.0, 3.36, 23.6], [1.45, 4.19, 24.89], [0.0, 1.68, 24.89], [-4.36, 5.87, 26.18], [0.0, 3.36, 26.18], [5.81, 5.03, 27.51], [1.45, 2.52, 27.51], [1.47, 4.2, 28.84], [-0.0, 1.66, 28.8], [-4.38, 5.86, 30.13], [-0.02, 3.37, 30.06], [1.36, 4.2, 31.43], [-0.09, 1.73, 31.31], [1.31, 2.42, 32.54], [0.0, 5.07, 6.69], [-4.36, 4.21, 7.87], [0.0, 6.7, 7.93], [1.45, 5.89, 9.18], [0.0, 8.37, 9.11], [-4.36, 4.18, 10.41], [0.0, 6.73, 10.46], [0.0, 5.03, 11.75], [1.45, 7.56, 11.75], [1.45, 5.87, 13.09], [0.0, 8.39, 13.09], [-4.36, 4.19, 14.39], [0.0, 6.71, 14.39], [1.45, 5.87, 15.68], [0.0, 8.39, 15.68], [0.0, 5.03, 17.01], [1.45, 7.55, 17.01], [-4.36, 4.19, 18.35], [0.0, 6.71, 18.35], [1.45, 5.87, 19.64], [0.0, 8.39, 19.64], [-4.36, 4.19, 20.93], [0.0, 6.71, 20.93], [0.0, 5.03, 22.26], [1.45, 7.55, 22.26], [1.45, 5.87, 23.6], [0.0, 8.39, 23.6], [-4.36, 4.19, 24.89], [0.0, 6.71, 24.89], [1.45, 5.87, 26.18], [0.0, 8.39, 26.18], [0.01, 5.04, 27.5], [1.45, 7.55, 27.51], [-4.38, 4.2, 28.84], [0.0, 6.72, 28.87], [1.47, 5.86, 30.13], [0.02, 8.4, 30.18], [-4.27, 4.2, 31.43], [0.08, 6.64, 31.45], [1.6, 7.46, 32.55], [2.91, 5.07, 6.69], [-1.45, 4.21, 7.87], [2.91, 6.7, 7.93], [4.36, 5.89, 9.18], [-2.91, 3.34, 9.11], [-1.45, 4.18, 10.41], [2.91, 6.73, 10.46], [2.91, 5.03, 11.75], [-1.45, 2.52, 11.75], [4.36, 5.87, 13.09], [-2.91, 3.36, 13.09], [-1.45, 4.19, 14.39], [2.91, 6.71, 14.39], [4.36, 5.87, 15.68], [-2.91, 3.36, 15.68], [2.91, 5.03, 17.01], [-1.45, 2.52, 17.01], [-1.45, 4.19, 18.35], [2.91, 6.71, 18.35], [4.36, 5.87, 19.64], [-2.91, 3.36, 19.64], [-1.45, 4.19, 20.93], [2.91, 6.71, 20.93], [2.91, 5.03, 22.26], [-1.45, 2.52, 22.26], [4.36, 5.87, 23.6], [-2.91, 3.36, 23.6], [-1.45, 4.19, 24.89], [2.91, 6.71, 24.89], [4.36, 5.87, 26.18], [-2.91, 3.36, 26.18], [2.91, 5.03, 27.51], [-1.45, 2.51, 27.49], [-1.45, 4.22, 28.78], [2.91, 6.69, 28.8], [4.35, 5.88, 30.12], [-2.89, 3.37, 30.05], [-1.46, 4.19, 31.29], [2.99, 6.77, 31.31], [-1.45, 2.76, 32.73], [-3.38, 5.04, 57.85], [-1.44, 5.58, 58.11], [-1.44, 8.32, 57.38], [-1.44, 6.77, 56.26], [-3.38, 6.05, 56.15], [-1.44, 8.18, 54.75], [-1.44, 5.55, 54.34], [-3.38, 4.97, 54.15], [-1.44, 7.28, 52.92], [-3.38, 6.72, 52.78], [-3.38, 4.08, 52.31], [-3.38, 5.59, 50.96], [-1.44, 6.26, 50.96], [-3.38, 4.08, 49.6], [-3.38, 6.72, 49.14], [-1.44, 7.28, 48.99], [-3.38, 4.96, 47.75], [-1.44, 5.53, 47.61], [-1.44, 8.16, 47.14], [-1.44, 6.65, 45.78], [-3.38, 5.98, 45.78], [-1.44, 8.16, 44.43], [-1.44, 5.53, 43.96], [-3.38, 4.96, 43.82], [-1.44, 7.28, 42.58], [-3.38, 6.72, 42.43], [-3.38, 4.08, 41.96], [-3.38, 5.59, 40.61], [-1.44, 6.26, 40.61], [-3.38, 4.08, 39.26], [-3.38, 6.72, 38.79], [-1.44, 7.28, 38.65], [-3.39, 4.95, 37.42], [-1.44, 5.5, 37.25], [-1.45, 8.16, 36.82], [-1.44, 6.61, 35.48], [-3.39, 5.97, 35.38], [-1.42, 8.26, 34.25], [-1.44, 5.6, 33.68], [-3.36, 4.98, 33.49], [0.5, 5.04, 57.85], [2.43, 5.58, 58.11], [-3.38, 3.29, 57.38], [2.43, 6.77, 56.26], [0.49, 6.05, 56.15], [-3.38, 3.14, 54.75], [2.43, 5.55, 54.34], [0.5, 4.97, 54.15], [2.43, 7.28, 52.92], [0.5, 6.72, 52.78], [0.5, 4.08, 52.31], [0.5, 5.59, 50.96], [2.43, 6.26, 50.96], [0.5, 4.08, 49.6], [0.5, 6.72, 49.14], [2.43, 7.28, 48.99], [0.5, 4.96, 47.75], [2.43, 5.53, 47.61], [-3.38, 3.13, 47.14], [2.43, 6.65, 45.78], [0.5, 5.98, 45.78], [-3.38, 3.13, 44.43], [2.43, 5.53, 43.96], [0.5, 4.96, 43.82], [2.43, 7.28, 42.58], [0.5, 6.72, 42.43], [0.5, 4.08, 41.96], [0.5, 5.59, 40.61], [2.43, 6.26, 40.61], [0.5, 4.08, 39.26], [0.5, 6.72, 38.79], [2.43, 7.28, 38.65], [0.51, 4.95, 37.42], [2.44, 5.53, 37.22], [-3.45, 3.14, 36.79], [2.45, 6.63, 35.42], [0.51, 5.97, 35.39], [-3.15, 3.22, 34.06], [2.42, 5.54, 33.66], [0.48, 4.98, 33.5], [4.37, 5.04, 57.85], [0.5, 0.55, 58.11], [0.5, 3.29, 57.38], [0.49, 1.74, 56.26], [4.37, 6.05, 56.15], [0.5, 3.14, 54.75], [0.5, 0.51, 54.34], [4.37, 4.97, 54.15], [0.5, 2.25, 52.92], [-1.44, 1.68, 52.78], [4.37, 4.08, 52.31], [4.37, 5.59, 50.96], [0.5, 1.23, 50.96], [4.37, 4.08, 49.6], [-1.44, 1.68, 49.14], [0.5, 2.25, 48.99], [4.37, 4.96, 47.75], [0.5, 0.49, 47.61], [0.5, 3.13, 47.14], [0.5, 1.62, 45.78], [4.37, 5.98, 45.78], [0.5, 3.13, 44.43], [0.5, 0.49, 43.96], [4.37, 4.96, 43.82], [0.5, 2.25, 42.58], [-1.44, 1.68, 42.43], [4.37, 4.08, 41.96], [4.37, 5.59, 40.61], [0.5, 1.23, 40.61], [4.37, 4.08, 39.26], [-1.44, 1.68, 38.79], [0.5, 2.25, 38.65], [4.37, 4.95, 37.43], [0.49, 0.5, 37.22], [0.57, 3.13, 36.79], [0.48, 1.59, 35.43], [4.37, 6.01, 35.42], [0.25, 3.22, 34.06], [0.52, 0.52, 33.66], [4.38, 4.91, 33.56]], "relaxed_positions_A": [[-2.9, 5.07, 6.69], [4.36, 4.21, 7.87], [-2.9, 6.7, 7.93], [-1.45, 5.89, 9.18], [2.91, 3.34, 9.11], [4.36, 4.18, 10.41], [-2.91, 6.73, 10.46], [-2.9, 5.03, 11.75], [-1.45, 7.56, 11.75], [-1.45, 5.87, 13.09], [2.91, 3.36, 13.09], [4.36, 4.19, 14.39], [-2.91, 6.71, 14.39], [-1.45, 5.87, 15.68], [2.91, 3.36, 15.68], [-2.91, 5.03, 17.01], [-1.45, 7.55, 17.01], [4.36, 4.19, 18.35], [-2.91, 6.71, 18.35], [-1.45, 5.87, 19.64], [2.91, 3.36, 19.64], [4.36, 4.19, 20.93], [-2.91, 6.71, 20.93], [-2.91, 5.03, 22.26], [-1.45, 7.55, 22.26], [-1.45, 5.87, 23.6], [2.91, 3.36, 23.6], [4.36, 4.19, 24.89], [-2.91, 6.71, 24.89], [-1.45, 5.87, 26.18], [2.91, 3.36, 26.18], [-2.91, 5.04, 27.51], [-1.45, 7.55, 27.54], [4.36, 4.17, 28.9], [-2.91, 6.72, 28.89], [-1.45, 5.86, 30.16], [2.88, 3.36, 30.2], [4.36, 4.21, 31.51], [-2.99, 6.65, 31.48], [-1.45, 7.3, 32.53], [0.0, 0.04, 6.69], [1.46, 4.21, 7.87], [0.0, 1.66, 7.93], [-4.36, 5.89, 9.18], [0.0, 3.34, 9.11], [1.45, 4.18, 10.41], [0.0, 1.69, 10.46], [0.0, 10.06, 11.75], [1.45, 2.52, 11.75], [-4.36, 5.87, 13.09], [0.0, 3.36, 13.09], [1.45, 4.19, 14.39], [0.0, 1.68, 14.39], [-4.36, 5.87, 15.68], [0.0, 3.36, 15.68], [0.0, 0.0, 17.01], [1.45, 2.52, 17.01], [1.45, 4.19, 18.35], [0.0, 1.68, 18.35], [-4.36, 5.87, 19.64], [0.0, 3.36, 19.64], [1.45, 4.19, 20.93], [0.0, 1.68, 20.93], [0.0, 0.0, 22.26], [1.45, 2.52, 22.26], [-4.36, 5.87, 23.6], [0.0, 3.36, 23.6], [1.45, 4.19, 24.89], [0.0, 1.68, 24.89], [-4.36, 5.87, 26.18], [0.0, 3.36, 26.18], [5.81, 5.03, 27.52], [1.46, 2.52, 27.52], [1.47, 4.2, 28.86], [-0.0, 1.66, 28.82], [-4.38, 5.86, 30.15], [-0.02, 3.37, 30.09], [1.35, 4.2, 31.46], [-0.09, 1.73, 31.33], [1.3, 2.39, 32.56], [0.0, 5.07, 6.69], [-4.36, 4.21, 7.87], [0.0, 6.7, 7.93], [1.45, 5.89, 9.18], [0.0, 8.37, 9.11], [-4.36, 4.18, 10.41], [0.0, 6.73, 10.46], [0.0, 5.03, 11.75], [1.45, 7.56, 11.75], [1.45, 5.87, 13.09], [0.0, 8.39, 13.09], [-4.36, 4.19, 14.39], [0.0, 6.71, 14.39], [1.45, 5.87, 15.68], [0.0, 8.39, 15.68], [0.0, 5.03, 17.01], [1.45, 7.55, 17.01], [-4.36, 4.19, 18.35], [0.0, 6.71, 18.35], [1.45, 5.87, 19.64], [0.0, 8.39, 19.64], [-4.36, 4.19, 20.93], [0.0, 6.71, 20.93], [0.0, 5.03, 22.26], [1.45, 7.55, 22.26], [1.45, 5.87, 23.6], [0.0, 8.39, 23.6], [-4.36, 4.19, 24.89], [0.0, 6.71, 24.89], [1.45, 5.87, 26.18], [0.0, 8.39, 26.18], [0.01, 5.04, 27.51], [1.45, 7.55, 27.52], [-4.38, 4.2, 28.86], [0.01, 6.72, 28.89], [1.48, 5.86, 30.15], [0.02, 8.4, 30.2], [-4.26, 4.2, 31.46], [0.08, 6.65, 31.48], [1.61, 7.42, 32.56], [2.91, 5.07, 6.69], [-1.45, 4.21, 7.87], [2.91, 6.7, 7.93], [4.36, 5.89, 9.18], [-2.91, 3.34, 9.11], [-1.45, 4.18, 10.41], [2.91, 6.73, 10.46], [2.91, 5.03, 11.75], [-1.45, 2.52, 11.75], [4.36, 5.87, 13.09], [-2.91, 3.36, 13.09], [-1.45, 4.19, 14.39], [2.91, 6.71, 14.39], [4.36, 5.87, 15.68], [-2.91, 3.36, 15.68], [2.91, 5.03, 17.01], [-1.45, 2.52, 17.01], [-1.45, 4.19, 18.35], [2.91, 6.71, 18.35], [4.36, 5.87, 19.64], [-2.91, 3.36, 19.64], [-1.45, 4.19, 20.93], [2.91, 6.71, 20.93], [2.91, 5.03, 22.26], [-1.45, 2.52, 22.26], [4.36, 5.87, 23.6], [-2.91, 3.36, 23.6], [-1.45, 4.19, 24.89], [2.91, 6.71, 24.89], [4.36, 5.87, 26.18], [-2.91, 3.36, 26.18], [2.91, 5.03, 27.52], [-1.45, 2.51, 27.5], [-1.45, 4.23, 28.81], [2.91, 6.7, 28.82], [4.36, 5.88, 30.13], [-2.88, 3.37, 30.08], [-1.46, 4.21, 31.37], [2.99, 6.76, 31.33], [-1.45, 2.72, 32.72], [-3.38, 5.06, 57.83], [-1.44, 5.6, 58.09], [-1.44, 8.34, 57.36], [-1.44, 6.79, 56.24], [-3.38, 6.07, 56.14], [-1.44, 8.19, 54.74], [-1.44, 5.57, 54.33], [-3.38, 4.99, 54.13], [-1.44, 7.3, 52.91], [-3.38, 6.74, 52.77], [-3.38, 4.1, 52.3], [-3.38, 5.61, 50.95], [-1.44, 6.28, 50.95], [-3.38, 4.1, 49.59], [-3.38, 6.74, 49.12], [-1.44, 7.3, 48.98], [-3.38, 4.98, 47.74], [-1.44, 5.54, 47.59], [-1.44, 8.18, 47.13], [-1.44, 6.67, 45.77], [-3.38, 6.0, 45.77], [-1.44, 8.18, 44.42], [-1.44, 5.54, 43.95], [-3.38, 4.98, 43.81], [-1.44, 7.3, 42.56], [-3.38, 6.74, 42.42], [-3.38, 4.1, 41.95], [-3.38, 5.61, 40.6], [-1.44, 6.28, 40.6], [-3.38, 4.1, 39.24], [-3.38, 6.74, 38.77], [-1.44, 7.3, 38.63], [-3.39, 4.97, 37.39], [-1.44, 5.52, 37.26], [-1.44, 8.17, 36.82], [-1.44, 6.63, 35.47], [-3.39, 5.98, 35.4], [-1.43, 8.28, 34.25], [-1.44, 5.61, 33.69], [-3.35, 4.95, 33.4], [0.5, 5.06, 57.83], [2.43, 5.6, 58.09], [-3.38, 3.31, 57.36], [2.43, 6.79, 56.24], [0.49, 6.07, 56.14], [-3.38, 3.16, 54.74], [2.43, 5.57, 54.33], [0.5, 4.99, 54.13], [2.43, 7.3, 52.91], [0.5, 6.74, 52.77], [0.5, 4.1, 52.3], [0.5, 5.61, 50.95], [2.43, 6.28, 50.95], [0.5, 4.1, 49.59], [0.5, 6.74, 49.12], [2.43, 7.3, 48.98], [0.5, 4.98, 47.74], [2.43, 5.54, 47.59], [-3.38, 3.15, 47.13], [2.43, 6.67, 45.77], [0.5, 6.0, 45.77], [-3.38, 3.15, 44.42], [2.43, 5.54, 43.95], [0.5, 4.98, 43.81], [2.43, 7.3, 42.56], [0.5, 6.74, 42.42], [0.5, 4.1, 41.95], [0.5, 5.61, 40.6], [2.43, 6.28, 40.6], [0.5, 4.1, 39.24], [0.5, 6.74, 38.77], [2.43, 7.3, 38.63], [0.5, 4.97, 37.39], [2.44, 5.54, 37.24], [-3.42, 3.14, 36.77], [2.45, 6.64, 35.43], [0.5, 5.98, 35.4], [-3.14, 3.21, 34.05], [2.4, 5.54, 33.66], [0.46, 4.94, 33.4], [4.37, 5.06, 57.83], [0.5, 0.56, 58.09], [0.5, 3.31, 57.36], [0.5, 1.75, 56.24], [4.37, 6.07, 56.14], [0.5, 3.16, 54.74], [0.5, 0.53, 54.33], [4.37, 4.99, 54.13], [0.5, 2.27, 52.91], [-1.44, 1.7, 52.77], [4.37, 4.1, 52.3], [4.37, 5.61, 50.95], [0.5, 1.25, 50.95], [4.37, 4.1, 49.59], [-1.44, 1.7, 49.12], [0.5, 2.27, 48.98], [4.37, 4.98, 47.74], [0.5, 0.51, 47.59], [0.5, 3.15, 47.13], [0.5, 1.64, 45.77], [4.37, 6.0, 45.77], [0.5, 3.15, 44.42], [0.5, 0.51, 43.95], [4.37, 4.98, 43.81], [0.5, 2.27, 42.56], [-1.44, 1.7, 42.42], [4.37, 4.1, 41.95], [4.37, 5.61, 40.6], [0.5, 1.25, 40.6], [4.37, 4.1, 39.24], [-1.44, 1.7, 38.77], [0.5, 2.27, 38.63], [4.37, 4.97, 37.41], [0.49, 0.51, 37.24], [0.54, 3.14, 36.77], [0.48, 1.61, 35.43], [4.37, 6.0, 35.43], [0.24, 3.21, 34.06], [0.53, 0.51, 33.66], [4.37, 4.9, 33.52]], "largest_force_eV_per_A": 0.029}, "notes_on_the_results": {"warnings": ["Alone, the slab of MgMoN₂ has states deep in its gap, as a face that isn't fully reconstructed does. Its bare levels, the dipole and the work may therefore be far from a real surface's, and so may the line-up where the crystals hardly bond.", "In r²SCAN's narrower gaps the two crystals' bands overlap, so charge that passes between them may make the offsets too small."]}, "run_times": ["structure search with the learned potential PET-MAD and D3 (280 atoms): 571 s on 16 vCPUs (AMD EPYC).", "r²SCAN+rVV10 potentials and edges of a bulk crystal in our DFT code, 2 runs (8 to 16 atoms): 4 to 6 s each on 16 vCPUs (AMD EPYC).", "HSE06 band edges of a bulk crystal in our DFT code, 2 runs (8 to 16 atoms): 5 to 13 s each on 16 vCPUs (AMD EPYC).", "r²SCAN+rVV10 relaxation of a slab in our DFT code, 3 runs (120 to 280 atoms): 85 to 739 s each on 16 vCPUs (AMD EPYC).", "r²SCAN+rVV10 single point of a slab in our DFT code (280 atoms): 520 s on 60 vCPUs (AMD EPYC).", "r²SCAN+rVV10 single point of a slab in our DFT code, 2 runs (120 to 160 atoms): 87 to 101 s each on 16 vCPUs (AMD EPYC)."]}